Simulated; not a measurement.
{"material": "Fm-3m Ir(110) on P2₁3 RuSi(110)", "family": "metals on semiconductors and insulators", "design": {"substrate": "RuSi", "film": "Ir", "fit": 1}, "method": "One abrupt interface between two stoichiometric slabs in vacuum, at 0 K, with the film strained to the substrate. Indices are on the axes of each space group's standard setting. Each crystal was relaxed beforehand in r²SCAN+rVV10 in VASP. The learned potential PET-MAD ranked its faces and endings, and with D3 chose the arrangement, and but for magnetic metals and some other magnets set the film's thinning and inner displacements and each slab's far face, which DFT holds as they are. r²SCAN+rVV10 in our DFT code (PAW, 480 eV, dipole correction) relaxed up to 6 Å on each side of the interface, and the same atoms of each slab alone, for up to three pairs of endings. The values are those of the pair with the highest work of separation less the cost of its two cuts, which is the potential's less what the bare slabs gain in DFT. Band edges are those of the unstrained bulk crystals in HSE06, plus any spin–orbit shift from r²SCAN in VASP, lined up by the atoms' potentials in each slab's middle, and followed to the interface along any field there.", "check_against_measurements": {"summary": "The barriers were compared with published measurements on 249 pairs, whatever face was measured and with a pair's two barriers related by its measured gap, and were 0.45 eV off for electrons and 0.53 for holes (root mean square), with the largest misses on wide gaps. Their differences between two substrates under one metal beat predicting none, though for electrons only narrowly without the gaps of over 5 eV, but those between two metals on one substrate didn't: they were 0.44 eV off against 0.38, though 70% of those measured at 0.2 eV or more had the right sign. The works were compared with those of 62 pairs, mostly from liquid drops on ceramics or glass and then raised by 28% (the median by which the solid metals' calculated surface energies exceed their liquids' measured surface tensions), and were 0.76 J/m² too high on average, most of all on nitrides, SiC and diamond, and their differences were worse than predicting none (1.04 against 0.54 J/m²). The dipole is unchecked. Where two metals' barriers were calculated to differ by 0.65 eV or more, the measured difference was typically a third of that, so a ranking of metals is the calculation's, and may not hold in real contacts. The 25 electron barriers that were calculated at 0.6 eV or less, with 1.5 eV or more for holes, were 0.5 eV too low on average. About a fifth of the library was added after this comparison: most of its magnets, ordered alloys and semimetals, every crystal of over 24 atoms, and those with Pr, Nd or a noble gas. Eleven electron barriers with those metals, seven of them Cr's, were then 0.77 eV off, or 0.43 without Cr on BN, which was 2.2 eV too low. Three more were stopped unfinished.", "properties": {"electron barrier": {"bar": "missed, with an error in a change of substrate of 0.63 eV, against a bar of 0.40 and 1.31 for predicting no change", "least_change_taken_as_resolved": "0.65 eV"}, "hole barrier": {"bar": "missed, with an error in a change of substrate of 0.80 eV, against a bar of 0.40 and 1.71 for predicting no change", "least_change_taken_as_resolved": "0.8 eV"}}, "failed": {"a barrier's change between two metals on one substrate": "an error of 0.44 eV, against a bar of 0.40 and 0.38 for predicting no change", "work of separation": "an error in a change of 1.04 J/m², against a bar of 0.45 and 0.54 for predicting no change"}}, "known_limit": "Against measurements of liquid metals on crystals with a gap, this method's works of separation did worse than predicting no change. They are those of ideal, clean faces, and can be many times the measured ones, above all on diamond, SiC and nitrides.", "warnings": ["Nothing tests how far the two crystals would react in time, or whether this interface could be grown. Other faces, endings or oxygen contents can give very different values."], "caution": "Some of these results are doubtful; see the notes after them.", "substrate": {"formula": "RuSi", "space_group": "P2_13", "lattice_lengths_A": [4.701, 4.701, 4.701], "face": "(110)", "cells_in_the_ending": 1, "outer_planes_before_relaxing": "Si, RuSi at 0.6 Å, Ru₂ at 1.4 Å, RuSi at 2.2 Å", "on_the_relaxed_bare_face": "each element's outermost atom lies at a depth of 0.0 Å for Si and 0.5 Å for Ru", "hse06_gap_eV": 0.7, "r2scan_rvv10_gap_without_spin_orbit_coupling_eV": 0.3, "spin_orbit_coupling_included": true, "bare_ionisation_energy_eV": 5.49, "bare_electron_affinity_eV": 4.8}, "film": {"formula": "Ir", "space_group": "Fm-3m", "lattice_lengths_A": [3.833, 3.833, 3.833], "face": "(110)", "cells_in_the_ending": 1, "outer_planes_before_relaxing": "Ir, Ir at 1.4 Å, Ir at 2.7 Å", "note": "The lattice lengths are the unstrained crystal's, and the bare levels the strained film's.", "bare_work_function_eV": 5.03}, "fit": "3 cells of Ir(110) on 1 of RuSi(110), with [1-1-2] along [001], in 31.3 Å² and 83 atoms; the film is strained by +0.1% and +0.1% in the plane and +0.1% along its normal", "values": {"electron_barrier_eV": 0.42, "hole_barrier_eV": 0.27, "work_of_separation_J_per_m2": 5.34, "shortest_distance_across_A": 2.42, "interface_dipole_eV": -0.18}, "standard_errors": {}, "definitions": {"electron_barrier_eV": "The substrate's conduction edge less the Fermi level.", "hole_barrier_eV": "The Fermi level less the substrate's valence edge.", "work_of_separation_J_per_m2": "The energy to part the interface into two relaxed slabs, with the film still strained.", "shortest_distance_across_A": "The shortest distance between an atom of the substrate and one of the film.", "interface_dipole_eV": "How far joining raises the film's levels against the substrate's, from where a common vacuum level puts them."}, "search": ["the learned potential PET-MAD, with D3's dispersion, relaxed 32 placings, and has a work of separation of 5.30 J/m² for this one", "RuSi ends, before relaxing and in one cell of its face, in Si, RuSi at 0.6 Å, Ru₂ at 1.4 Å, RuSi at 2.2 Å"], "other_endings": [], "bonding": "shortest distance across 2.42 Å (Ir–Si, the film's atom first); contacts within 1.17 times their covalent radii and 0.7 Å of both atoms' shortest: Ir–Si 32.0 per nm² at 2.42–2.94 Å, Ir–Ru 25.6 per nm² at 2.58–2.94 Å", "structure": {"cell_A": [[4.701, 0.0, 0.0], [0.0, 6.648, 0.0], [0.0, 0.0, 48.0]], "symbols": "Si Ru Si Ru Ru Ru Si Si Si Ru Si Ru Ru Ru Si Si Si Ru Si Ru Ru Ru Si Si Si Ru Si Ru Ru Ru Si Si Si Ru Si Ru Ru Ru Si Si Si Ru Si Ru Ru Ru Si Si Si Ru Si Ru Ru Ru Si Si Ir Ir Ir Ir Ir Ir Ir Ir Ir Ir Ir Ir Ir Ir Ir Ir Ir Ir Ir Ir Ir Ir Ir Ir Ir Ir Ir", "substrate_atoms": 56, "positions_from_the_learned_potential_A": [[2.84, 3.23, 6.82], [0.52, 2.63, 7.34], [1.89, 0.64, 7.49], [4.22, 0.1, 8.09], [1.9, 5.0, 8.21], [2.92, 2.42, 9.03], [4.32, 4.45, 8.76], [0.44, 1.73, 9.56], [2.79, 6.61, 10.0], [0.54, 5.86, 10.6], [1.96, 3.95, 10.6], [4.15, 3.34, 11.41], [1.8, 1.66, 11.49], [2.92, 5.78, 12.26], [4.29, 1.08, 12.26], [0.41, 4.99, 12.84], [2.76, 3.32, 13.34], [0.56, 2.53, 13.92], [1.94, 0.58, 13.92], [4.14, 0.0, 14.72], [1.79, 4.99, 14.78], [2.92, 2.46, 15.58], [4.29, 4.4, 15.58], [0.41, 1.66, 16.17], [2.76, 0.0, 16.66], [0.56, 5.85, 17.25], [1.94, 3.91, 17.25], [4.14, 3.32, 18.04], [1.79, 1.66, 18.11], [2.92, 5.78, 18.91], [4.29, 1.08, 18.91], [0.41, 4.99, 19.49], [2.76, 3.32, 19.99], [0.56, 2.53, 20.57], [1.94, 0.58, 20.57], [4.14, 0.0, 21.37], [1.79, 4.99, 21.43], [2.92, 2.46, 22.23], [4.29, 4.4, 22.23], [0.41, 1.66, 22.82], [2.76, 0.0, 23.31], [0.56, 5.85, 23.89], [1.94, 3.91, 23.89], [4.15, 3.3, 24.72], [1.79, 1.67, 24.79], [2.9, 5.76, 25.5], [4.31, 1.06, 25.59], [0.38, 4.96, 26.14], [2.76, 3.28, 26.62], [0.52, 2.55, 27.36], [1.91, 0.62, 27.07], [4.16, 6.63, 27.87], [1.81, 4.99, 27.98], [2.84, 2.36, 28.86], [4.3, 4.45, 29.05], [1.37, 0.35, 29.44], [3.7, 0.22, 41.18], [1.35, 0.22, 39.99], [3.7, 0.22, 38.59], [1.35, 0.22, 37.21], [3.7, 0.22, 35.89], [1.35, 0.23, 34.56], [3.71, 0.22, 33.16], [1.36, 0.19, 31.85], [3.69, 0.27, 30.47], [0.57, 2.43, 41.18], [2.92, 2.44, 39.99], [0.57, 2.44, 38.59], [2.92, 2.44, 37.21], [0.57, 2.44, 35.89], [2.91, 2.44, 34.5], [0.56, 2.43, 33.11], [2.91, 2.44, 31.78], [0.5, 2.51, 30.24], [2.14, 4.65, 41.18], [4.49, 4.65, 39.99], [2.13, 4.65, 38.59], [4.48, 4.65, 37.21], [2.13, 4.65, 35.89], [4.49, 4.65, 34.54], [2.13, 4.64, 33.17], [4.47, 4.66, 31.78], [2.17, 4.61, 30.51]], "relaxed_positions_A": [[2.84, 3.23, 6.82], [0.52, 2.63, 7.34], [1.89, 0.64, 7.49], [4.22, 0.1, 8.09], [1.9, 5.0, 8.21], [2.92, 2.42, 9.03], [4.32, 4.45, 8.76], [0.44, 1.73, 9.56], [2.79, 6.61, 10.0], [0.54, 5.86, 10.6], [1.96, 3.95, 10.6], [4.15, 3.34, 11.41], [1.8, 1.66, 11.49], [2.92, 5.78, 12.26], [4.29, 1.08, 12.26], [0.41, 4.99, 12.84], [2.76, 3.32, 13.34], [0.56, 2.53, 13.92], [1.94, 0.58, 13.92], [4.14, 0.0, 14.72], [1.79, 4.99, 14.78], [2.92, 2.46, 15.58], [4.29, 4.4, 15.58], [0.41, 1.66, 16.17], [2.76, 0.0, 16.66], [0.56, 5.85, 17.25], [1.94, 3.91, 17.25], [4.14, 3.32, 18.04], [1.79, 1.66, 18.11], [2.92, 5.78, 18.91], [4.29, 1.08, 18.91], [0.41, 4.99, 19.49], [2.76, 3.32, 19.99], [0.56, 2.53, 20.57], [1.94, 0.58, 20.57], [4.14, 0.0, 21.37], [1.79, 4.99, 21.43], [2.92, 2.46, 22.23], [4.29, 4.4, 22.23], [0.41, 1.66, 22.82], [2.76, 0.0, 23.31], [0.56, 5.85, 23.89], [1.94, 3.91, 23.89], [4.15, 3.29, 24.72], [1.79, 1.67, 24.78], [2.91, 5.76, 25.48], [4.32, 1.05, 25.61], [0.39, 4.98, 26.15], [2.77, 3.29, 26.63], [0.53, 2.53, 27.35], [1.9, 0.58, 27.08], [4.16, 6.62, 27.89], [1.82, 4.98, 28.0], [2.86, 2.37, 28.88], [4.3, 4.46, 29.1], [1.35, 0.38, 29.45], [3.69, 0.24, 41.19], [1.34, 0.24, 40.0], [3.69, 0.24, 38.6], [1.34, 0.24, 37.22], [3.69, 0.24, 35.9], [1.34, 0.24, 34.58], [3.69, 0.24, 33.17], [1.35, 0.22, 31.87], [3.69, 0.29, 30.5], [0.56, 2.45, 41.19], [2.91, 2.45, 40.0], [0.56, 2.45, 38.6], [2.91, 2.45, 37.22], [0.56, 2.46, 35.9], [2.9, 2.46, 34.52], [0.56, 2.46, 33.14], [2.91, 2.46, 31.81], [0.5, 2.52, 30.28], [2.13, 4.67, 41.19], [4.48, 4.67, 40.0], [2.12, 4.67, 38.6], [4.47, 4.67, 37.22], [2.12, 4.67, 35.9], [4.48, 4.67, 34.55], [2.12, 4.66, 33.18], [4.46, 4.68, 31.82], [2.16, 4.63, 30.53]], "largest_force_eV_per_A": 0.053}, "notes_on_the_results": {"warnings": ["Alone, the slab of RuSi has states deep in its gap, as a face that isn't fully reconstructed does. Its bare levels, the dipole and the work may therefore be far from a real surface's, and so may the line-up where the crystals hardly bond.", "The joined cell has rearranged, moving an atom of Si in RuSi by 1.6 Å, and another search could end elsewhere."]}, "run_times": ["structure search with the learned potential PET-MAD and D3 (83 atoms): 166 s on 16 vCPUs (AMD EPYC).", "r²SCAN+rVV10 potentials and edges of a bulk crystal in our DFT code (8 atoms): 6 s on 16 vCPUs (AMD EPYC).", "HSE06 band edges of a bulk crystal in our DFT code (8 atoms): 9 s on 16 vCPUs (AMD EPYC).", "r²SCAN+rVV10 relaxation of a slab in our DFT code, 3 runs (27 to 83 atoms): 26 to 425 s each on 16 vCPUs (AMD EPYC, Intel Xeon).", "r²SCAN+rVV10 single point of a slab in our DFT code, 3 runs (27 to 83 atoms): 38 to 230 s each on 16 vCPUs (AMD EPYC)."]}